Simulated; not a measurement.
{"material": "Pca2₁ HfO₂(100) on Fm-3m ScN(100)", "family": "junctions of semiconductors and insulators", "design": {"substrate": "ScN", "film": "HfO2 Pca2_1", "fit": 1}, "method": "One abrupt interface between two stoichiometric slabs in vacuum, at 0 K, with the film strained to the substrate. Each crystal was relaxed beforehand in r²SCAN+rVV10 in VASP. The learned potential PET-MAD ranked its faces and endings, and with D3 chose the arrangement, and but for a ferromagnet set the film's thinning and inner displacements and each slab's far face, which DFT holds as they are. r²SCAN+rVV10 in our DFT code (PAW, 480 eV, dipole correction) relaxed up to 6 Å on each side of the interface, and the same atoms of each slab alone, for up to three pairs of endings. The values are those of the pair with the highest work of separation less what its two cuts cost in the potential. Band edges are those of the unstrained bulk crystals in HSE06, plus any spin–orbit shift from r²SCAN in VASP, lined up by the atoms' potentials in each slab's middle, and followed to the interface along any field there.", "check_against_measurements": {"summary": "The valence offsets were compared with published measurements on 103 pairs, whatever face was measured, and the conduction offsets on 40, many of them derived from measured gaps. They were 0.91 and 0.93 eV off (root mean square). Half of the valence offsets were within 0.38 eV, but 19 missed by over 1 eV, and the worst by 3.9 eV. Sorted afterwards, those with a face that is said to be made neutral by a partly filled plane, or with a warning of a field, did no better than predicting no change, and those with a gap of over 6 eV were about 1.2 eV off. The work and the dipole are unchecked. About a fifth of the library was added after this comparison: most of its magnets, ordered alloys and semimetals, every crystal of over 24 atoms, and those with Pr, Nd or a noble gas.", "properties": {"valence offset": {"bar": "missed, with a mean error in a change of 0.92 eV, against a bar of 0.35 and 1.76 for predicting no change", "least_change_taken_as_resolved": "0.95 eV"}, "conduction offset": {"bar": "missed, with a mean error in a change of 0.70 eV, against a bar of 0.35 and 1.42 for predicting no change", "least_change_taken_as_resolved": "0.95 eV"}}}, "known_limit": "An outer plane is only partly filled on HfO₂(100) (which keeps O of a plane of O₂). Such a face's bare levels may be far from a real surface's, and so may the line-up where the crystals hardly bond. The comparison with measurements didn't count these among its partly filled polar planes. Our DFT code often warns that a k-mesh, which is shifted off Γ, lacks the crystal's symmetry. For 107 bulk crystals with that warning, the HSE06 gaps were within 0.1 eV of VASP's. Its effect on the slabs is untested.", "warnings": ["Nothing tests whether the two crystals would react, or whether this interface could be grown. Other faces, endings or oxygen contents can give very different values."], "caution": "Some of these results are doubtful; see the notes after them.", "substrate": {"formula": "ScN", "space_group": "Fm-3m", "lattice_lengths_A": [4.503, 4.503, 4.503], "face": "(100)", "cells_in_the_ending": 1, "outer_planes_before_relaxing": "ScN, ScN at 2.3 Å", "hse06_gap_eV": 0.92, "spin_orbit_coupling_included": false, "bare_ionisation_energy_eV": 4.23, "bare_electron_affinity_eV": 3.3}, "film": {"formula": "HfO2", "space_group": "Pca2_1", "lattice_lengths_A": [5.223, 5.015, 5.037], "face": "(100)", "cells_in_the_ending": 1, "outer_planes_before_relaxing": "O, O at 0.5 Å, Hf at 1.1 Å, Hf at 1.4 Å", "hse06_gap_eV": 6.04, "spin_orbit_coupling_included": true, "bare_ionisation_energy_eV": 8.8, "bare_electron_affinity_eV": 2.76}, "fit": "2 cells of HfO₂(100) on 5 of ScN(100), with [01-1] along [01-3], in 50.7 Å² and 184 atoms; the film is strained by +0.4% and +0.0% in the plane and +0.0% along its normal", "values": {"valence_offset_eV": -2.68, "conduction_offset_eV": 2.44, "work_of_separation_J_per_m2": 1.89, "shortest_distance_across_A": 2.04, "interface_dipole_eV": 1.9, "alignment": "straddling (type I), with the lower conduction edge in ScN and the higher valence edge in ScN"}, "standard_errors": {}, "definitions": {"valence_offset_eV": "The film's valence edge less the substrate's.", "conduction_offset_eV": "The film's conduction edge less the substrate's.", "work_of_separation_J_per_m2": "The energy to part the interface into two relaxed slabs, with the film still strained.", "shortest_distance_across_A": "The shortest distance between an atom of the substrate and one of the film.", "interface_dipole_eV": "How far joining raises the film's levels against the substrate's, from where a common vacuum level puts them."}, "search": ["the learned potential PET-MAD, with D3's dispersion, relaxed 32 placings, and has a work of separation of 2.02 J/m² for this one", "ScN ends, before relaxing and in one cell of its face, in ScN, ScN at 2.3 Å", "HfO₂ ends, before relaxing and in one cell of its face, in O, O at 0.5 Å, Hf at 1.1 Å, Hf at 1.4 Å"], "other_endings": [], "bonding": "shortest distance across 2.04 Å (O–Sc, the film's atom first); contacts within 1.17 times their covalent radii and 0.7 Å of both atoms' shortest: O–Sc 9.9 per nm² at 2.04–2.26 Å, Hf–N 5.9 per nm² at 2.17–2.56 Å", "structure": {"cell_A": [[3.184, 6.369, 0.0], [-6.369, 3.184, 0.0], [0.0, 0.0, 53.76]], "symbols": "Sc N Sc N Sc N Sc N Sc N Sc N Sc N Sc N Sc N Sc N Sc N Sc N Sc N Sc N Sc N Sc N Sc N Sc N Sc N Sc N Sc N Sc N Sc N Sc N Sc N Sc N Sc N Sc N Sc N Sc N Sc N Sc N Sc N Sc N Sc N Sc N Sc N Sc N Sc N Sc N Sc N Sc N Sc N Sc N Sc N Sc N Sc N Sc N Sc N Sc N O O Hf Hf O O O O Hf Hf O O O O Hf Hf O O O O Hf Hf O O O O Hf Hf O O O O Hf Hf O O O O Hf Hf O O O O Hf Hf O O O O Hf Hf O O O O Hf Hf O O O O Hf Hf O O O O Hf Hf O O O O Hf Hf O O O O Hf Hf O O", "substrate_atoms": 100, "positions_from_the_learned_potential_A": [[-1.59, 4.78, 7.07], [-3.18, 3.18, 7.04], [-3.18, 3.18, 9.24], [-1.59, 4.78, 9.23], [-1.59, 4.78, 11.46], [-3.18, 3.18, 11.46], [-3.18, 3.18, 13.71], [-1.59, 4.78, 13.71], [-1.59, 4.78, 15.96], [-3.18, 3.18, 15.96], [-3.18, 3.18, 18.22], [-1.59, 4.78, 18.22], [-1.59, 4.78, 20.47], [-3.18, 3.18, 20.47], [-3.18, 3.19, 22.69], [-1.59, 4.78, 22.68], [-1.59, 4.77, 24.93], [-3.15, 3.18, 24.89], [-3.21, 3.23, 27.1], [-1.62, 4.85, 27.16], [-1.59, 7.96, 7.07], [-3.18, 6.37, 7.04], [-3.18, 6.37, 9.24], [-1.59, 7.96, 9.23], [-1.59, 7.96, 11.46], [-3.18, 6.37, 11.46], [-3.18, 6.37, 13.71], [-1.59, 7.96, 13.71], [-1.59, 7.96, 15.96], [-3.18, 6.37, 15.96], [-3.18, 6.37, 18.22], [-1.59, 7.96, 18.22], [-1.59, 7.96, 20.47], [-3.18, 6.37, 20.47], [-3.18, 6.37, 22.69], [-1.59, 7.96, 22.67], [-1.58, 7.96, 24.9], [-3.19, 6.38, 24.88], [-3.21, 6.38, 27.08], [-1.55, 8.0, 27.05], [-4.78, 4.78, 7.07], [-3.18, 9.55, 7.04], [-6.37, 3.18, 9.24], [-4.78, 4.78, 9.23], [-4.78, 4.78, 11.46], [0.0, 0.0, 11.46], [-6.37, 3.18, 13.71], [-4.78, 4.78, 13.71], [-4.78, 4.78, 15.96], [-6.37, 3.18, 15.96], [-6.37, 3.18, 18.22], [-4.78, 4.78, 18.22], [-4.78, 4.78, 20.47], [-6.37, 3.18, 20.47], [-3.19, 9.55, 22.69], [-4.78, 4.78, 22.67], [-4.79, 4.78, 24.89], [3.16, 6.37, 24.9], [-6.28, 3.16, 27.14], [-4.79, 4.75, 27.0], [1.59, 4.78, 7.07], [0.0, 3.18, 7.04], [0.0, 3.18, 9.24], [1.59, 4.78, 9.23], [1.59, 4.78, 11.46], [0.0, 3.18, 11.46], [0.0, 3.18, 13.71], [1.59, 4.78, 13.71], [1.59, 4.78, 15.96], [0.0, 3.18, 15.96], [0.0, 3.18, 18.22], [1.59, 4.78, 18.22], [1.59, 4.78, 20.47], [0.0, 3.18, 20.47], [-0.0, 3.19, 22.69], [1.58, 4.77, 22.69], [1.59, 4.79, 24.93], [-0.02, 3.18, 24.94], [0.03, 3.15, 27.18], [1.57, 4.73, 27.2], [-1.59, 1.59, 7.07], [0.0, 6.37, 7.04], [0.0, 6.37, 9.24], [-1.59, 1.59, 9.23], [-1.59, 1.59, 11.46], [0.0, 6.37, 11.46], [0.0, 6.37, 13.71], [-1.59, 1.59, 13.71], [-1.59, 1.59, 15.96], [0.0, 6.37, 15.96], [0.0, 6.37, 18.22], [-1.59, 1.59, 18.22], [-1.59, 1.59, 20.47], [0.0, 6.37, 20.47], [-0.0, 6.36, 22.69], [-1.59, 1.59, 22.7], [-1.59, 1.58, 24.9], [0.02, 6.37, 24.91], [-0.05, 6.37, 27.14], [-1.55, 1.56, 27.37], [1.23, 6.15, 46.72], [-1.85, 7.6, 46.54], [-4.28, 2.96, 45.78], [-2.75, 6.06, 45.61], [-6.01, 3.34, 44.92], [-2.82, 2.13, 44.67], [-3.64, 4.5, 44.13], [-2.03, 7.25, 43.8], [-3.58, 8.49, 43.2], [-0.27, 6.92, 42.88], [-5.45, 3.36, 42.3], [-4.15, 6.98, 41.89], [1.43, 6.18, 41.58], [-1.42, 7.3, 41.1], [-4.24, 2.97, 40.58], [-2.81, 6.1, 40.24], [-6.08, 3.1, 39.71], [-2.92, 2.08, 39.18], [-3.72, 4.47, 39.02], [-2.1, 7.08, 38.49], [-3.61, 8.48, 37.97], [-0.26, 6.95, 37.62], [-5.4, 3.32, 37.1], [-4.14, 6.98, 36.57], [1.43, 6.19, 36.41], [-1.42, 7.3, 35.88], [-4.24, 2.97, 35.35], [-2.81, 6.1, 35.01], [-6.08, 3.1, 34.49], [-2.9, 2.07, 33.94], [-3.71, 4.46, 33.83], [-2.1, 7.08, 33.23], [-3.67, 8.47, 32.73], [-0.26, 6.88, 32.31], [-5.5, 3.43, 31.9], [1.83, 3.82, 31.48], [1.57, 6.26, 31.15], [-1.59, 7.35, 30.66], [-4.5, 2.9, 30.25], [-1.89, 5.31, 29.76], [-3.19, 9.53, 29.25], [-2.83, 3.28, 29.13], [-3.55, 4.55, 46.72], [-0.26, 2.82, 46.54], [0.49, 4.56, 45.78], [-1.15, 1.29, 45.61], [-1.24, 4.93, 44.92], [-4.41, 6.91, 44.67], [1.14, 6.09, 44.13], [-0.44, 2.47, 43.8], [-1.99, 3.72, 43.2], [-5.04, 5.32, 42.88], [-0.67, 4.95, 42.3], [-2.56, 2.2, 41.89], [-3.35, 4.58, 41.58], [0.17, 2.52, 41.1], [0.54, 4.56, 40.58], [-1.22, 1.32, 40.24], [-1.3, 4.69, 39.71], [-4.51, 6.85, 39.18], [1.06, 6.06, 39.02], [-0.51, 2.3, 38.49], [-2.02, 3.71, 37.97], [-5.04, 5.36, 37.62], [-0.63, 4.91, 37.1], [-2.54, 2.21, 36.57], [-3.34, 4.59, 36.41], [0.17, 2.52, 35.88], [0.54, 4.56, 35.35], [-1.22, 1.32, 35.01], [-1.3, 4.69, 34.49], [-4.49, 6.85, 34.01], [1.02, 6.02, 33.76], [-0.49, 2.36, 33.14], [-2.05, 3.7, 32.74], [-4.95, 5.36, 32.52], [-0.88, 4.98, 31.61], [-2.62, 2.17, 31.33], [-3.39, 4.6, 31.21], [-0.09, 3.15, 29.42], [1.52, 4.64, 29.64], [-1.45, 1.57, 29.55], [0.07, 6.07, 29.16], [-3.41, 6.4, 29.11]], "relaxed_positions_A": [[-1.59, 4.78, 7.07], [-3.18, 3.18, 7.04], [-3.18, 3.18, 9.24], [-1.59, 4.78, 9.23], [-1.59, 4.78, 11.46], [-3.18, 3.18, 11.46], [-3.18, 3.18, 13.71], [-1.59, 4.78, 13.71], [-1.59, 4.78, 15.96], [-3.18, 3.18, 15.96], [-3.18, 3.18, 18.22], [-1.59, 4.78, 18.22], [-1.59, 4.78, 20.47], [-3.18, 3.18, 20.47], [-3.18, 3.19, 22.7], [-1.59, 4.78, 22.71], [-1.59, 4.77, 24.96], [-3.14, 3.18, 24.93], [-3.21, 3.23, 27.14], [-1.63, 4.86, 27.24], [-1.59, 7.96, 7.07], [-3.18, 6.37, 7.04], [-3.18, 6.37, 9.24], [-1.59, 7.96, 9.23], [-1.59, 7.96, 11.46], [-3.18, 6.37, 11.46], [-3.18, 6.37, 13.71], [-1.59, 7.96, 13.71], [-1.59, 7.96, 15.96], [-3.18, 6.37, 15.96], [-3.18, 6.37, 18.22], [-1.59, 7.96, 18.22], [-1.59, 7.96, 20.47], [-3.18, 6.37, 20.47], [-3.19, 6.37, 22.7], [-1.59, 7.97, 22.69], [-1.59, 7.96, 24.94], [-3.19, 6.38, 24.91], [-3.22, 6.38, 27.12], [-1.56, 8.0, 27.1], [-4.78, 4.78, 7.07], [-3.18, 9.55, 7.04], [-6.37, 3.18, 9.24], [-4.78, 4.78, 9.23], [-4.78, 4.78, 11.46], [0.0, 0.0, 11.46], [-6.37, 3.18, 13.71], [-4.78, 4.78, 13.71], [-4.78, 4.78, 15.96], [-6.37, 3.18, 15.96], [-6.37, 3.18, 18.22], [-4.78, 4.78, 18.22], [-4.78, 4.78, 20.47], [-6.37, 3.18, 20.47], [-3.18, 9.55, 22.7], [-4.78, 4.77, 22.69], [-4.79, 4.78, 24.93], [3.15, 6.36, 24.94], [-6.28, 3.16, 27.18], [-4.79, 4.75, 27.04], [1.59, 4.78, 7.07], [0.0, 3.18, 7.04], [0.0, 3.18, 9.24], [1.59, 4.78, 9.23], [1.59, 4.78, 11.46], [0.0, 3.18, 11.46], [0.0, 3.18, 13.71], [1.59, 4.78, 13.71], [1.59, 4.78, 15.96], [0.0, 3.18, 15.96], [0.0, 3.18, 18.22], [1.59, 4.78, 18.22], [1.59, 4.78, 20.47], [0.0, 3.18, 20.47], [-0.0, 3.19, 22.7], [1.58, 4.77, 22.71], [1.59, 4.79, 24.95], [-0.02, 3.18, 24.98], [0.03, 3.15, 27.21], [1.57, 4.73, 27.27], [-1.59, 1.59, 7.07], [0.0, 6.37, 7.04], [0.0, 6.37, 9.24], [-1.59, 1.59, 9.23], [-1.59, 1.59, 11.46], [0.0, 6.37, 11.46], [0.0, 6.37, 13.71], [-1.59, 1.59, 13.71], [-1.59, 1.59, 15.96], [0.0, 6.37, 15.96], [0.0, 6.37, 18.22], [-1.59, 1.59, 18.22], [-1.59, 1.59, 20.47], [0.0, 6.37, 20.47], [-0.0, 6.36, 22.7], [-1.59, 1.59, 22.72], [-1.59, 1.59, 24.92], [0.02, 6.37, 24.95], [-0.04, 6.37, 27.19], [-1.56, 1.56, 27.41], [1.23, 6.15, 46.75], [-1.84, 7.6, 46.56], [-4.27, 2.97, 45.81], [-2.74, 6.07, 45.64], [-6.0, 3.35, 44.95], [-2.81, 2.13, 44.7], [-3.63, 4.5, 44.16], [-2.02, 7.25, 43.83], [-3.57, 8.5, 43.23], [-0.26, 6.92, 42.91], [-5.44, 3.36, 42.33], [-4.14, 6.98, 41.92], [1.44, 6.18, 41.61], [-1.41, 7.3, 41.13], [-4.23, 2.97, 40.6], [-2.8, 6.1, 40.26], [-6.07, 3.1, 39.74], [-2.91, 2.08, 39.21], [-3.71, 4.47, 39.04], [-2.09, 7.08, 38.52], [-3.6, 8.49, 37.99], [-0.25, 6.95, 37.65], [-5.4, 3.32, 37.13], [-4.13, 6.99, 36.6], [1.44, 6.19, 36.43], [-1.41, 7.3, 35.91], [-4.23, 2.97, 35.38], [-2.8, 6.1, 35.04], [-6.07, 3.1, 34.52], [-2.89, 2.08, 34.0], [-3.71, 4.46, 33.87], [-2.1, 7.07, 33.27], [-3.67, 8.47, 32.75], [-0.27, 6.86, 32.32], [-5.49, 3.43, 31.94], [1.85, 3.81, 31.52], [1.57, 6.25, 31.21], [-1.59, 7.36, 30.71], [-4.51, 2.89, 30.28], [-1.89, 5.28, 29.76], [-3.2, 9.52, 29.3], [-2.83, 3.27, 29.18], [-3.54, 4.56, 46.75], [-0.25, 2.83, 46.56], [0.5, 4.56, 45.81], [-1.15, 1.29, 45.64], [-1.23, 4.94, 44.95], [-4.4, 6.91, 44.7], [1.15, 6.1, 44.16], [-0.43, 2.47, 43.83], [-1.98, 3.72, 43.23], [-5.03, 5.33, 42.91], [-0.66, 4.96, 42.33], [-2.55, 2.2, 41.92], [-3.34, 4.59, 41.61], [0.18, 2.53, 41.13], [0.55, 4.56, 40.6], [-1.21, 1.32, 40.26], [-1.3, 4.69, 39.74], [-4.51, 6.86, 39.21], [1.07, 6.06, 39.04], [-0.5, 2.31, 38.52], [-2.01, 3.71, 37.99], [-5.03, 5.36, 37.65], [-0.62, 4.91, 37.13], [-2.54, 2.21, 36.6], [-3.33, 4.6, 36.43], [0.18, 2.53, 35.91], [0.55, 4.56, 35.38], [-1.21, 1.32, 35.04], [-1.3, 4.69, 34.52], [-4.49, 6.85, 34.06], [1.03, 6.02, 33.8], [-0.49, 2.35, 33.18], [-2.06, 3.69, 32.75], [-4.95, 5.36, 32.55], [-0.88, 4.95, 31.63], [-2.63, 2.17, 31.38], [-3.39, 4.6, 31.25], [-0.09, 3.13, 29.47], [1.52, 4.63, 29.66], [-1.46, 1.57, 29.58], [0.08, 6.09, 29.22], [-3.4, 6.4, 29.16]], "largest_force_eV_per_A": 0.038}, "notes_on_the_results": {"warnings": ["The interface has rearranged, moving an atom of O in HfO₂ by 2.0 Å. The work includes that, and another search could end elsewhere."]}, "run_times": ["structure search with the learned potential PET-MAD and D3 (184 atoms): 500 s on 16 vCPUs (AMD EPYC).", "r²SCAN+rVV10 potentials and edges of a bulk crystal in our DFT code, 2 runs (2 to 12 atoms): 3 to 10 s each on 16 vCPUs (AMD EPYC, Intel Xeon).", "HSE06 band edges of a bulk crystal in our DFT code, 2 runs (2 to 12 atoms): 4 to 11 s each on 16 vCPUs (AMD EPYC).", "r²SCAN+rVV10 relaxation of a slab in our DFT code, 3 runs (84 to 184 atoms): 60 to 350 s each on 16 vCPUs (AMD EPYC, Intel Xeon).", "r²SCAN+rVV10 single point of a slab in our DFT code, 3 runs (84 to 184 atoms): 64 to 440 s each on 16 vCPUs (AMD EPYC, Intel Xeon)."]}